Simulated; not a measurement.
{"formula": "Cs2Na(NH2)3", "space_group": "P4_2/m", "property": "effective masses", "method": {"name": "r²SCAN without spin–orbit coupling or phonons, as the bare bands' conductivity masses, averaged over each edge's carriers at 300 K", "program": "The DFT code and BoltzTraP2 26.3.1", "known_error": "We have no test on bands as narrow as its holes', whose masses depend strongly on the functional, and whose real carriers often hop as small polarons, while in our tests the electrons' masses of 12 semiconductors were 8% off HSE06's."}, "notes": ["A carrier's mass is the harmonic mean over directions.", "The distance to the next band is the least at one k-point, among the states within 0.1 eV of the edge.", "The remaining notes are on the crystal's structure and ground state.", "The gap in r²SCAN is typically 20 to 30% too narrow, by our tests."], "structure": {"cell": {"a": 7.708, "c": 13.255}, "sites": [["Cs", "2a", 0, 0, 0], ["Cs", "2f", 0.5, 0.5, 0.25], ["Cs", "4i", 0, 0.5, 0.1564], ["Na", "4j", 0.3682, 0.3398, 0], ["N", "4j", 0.2989, 0.6469, 0], ["N", "8k", 0.1961, 0.7221, 0.3491], ["H", "8k", 0.0817, 0.6615, 0.3669], ["H", "8k", 0.1567, 0.8125, 0.2974], ["H", "8k", 0.2698, 0.3089, 0.44]], "relaxed_in": "r²SCAN", "starting_structure": "a guess, made by putting other elements into another crystal's structure, and relaxing or resizing it with learned potentials"}, "values": {"electron_mass_mₑ": 0.49, "electron_density_of_states_mass_mₑ": 0.48, "effective_density_of_conduction_states_at_300_K_per_cm3": 8.3e+18, "conduction_bottom_at": "Γ", "distance_to_the_next_conduction_band_eV": 0.78, "hole_mass_mₑ": 5.0, "hole_masses_by_direction_mₑ": {"in the ab plane": 3.7, "along c": 18}, "hole_density_of_states_mass_mₑ": 8.2, "effective_density_of_valence_states_at_300_K_per_cm3": 5.8e+20, "valence_top_at": "R", "distance_to_the_next_valence_band_eV": 0.0}, "ground_state": {"method": "r²SCAN", "program": "dft", "energy_above_hull_meV_per_atom": 0, "magnetic_order": "none"}, "run_times": {"this_property": ["r²SCAN single point with band energies, 6 runs (48 atoms, 18 k-points): from 10 s (bands at 6 k-points) to 1.8 min (bands at 320 k-points) on 16 vCPUs (Intel Xeon), summing to 5.4 min.", "BoltzTraP2, band interpolation and Boltzmann transport (48 atoms, 11 bands, 351 irreducible k-points): 9 s on 4 vCPUs (AMD EPYC).", "Together these used 88 vCPU-minutes."]}}